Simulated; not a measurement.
{"formula": "CaYPt2P2", "space_group": "P-3m1", "property": "orbital make-up of the electronic states", "method": {"name": "r²SCAN, with Löwdin's projections of the states", "program": "our DFT code", "known_error": "In our tests on 61 crystals, our DFT code and VASP agreed within 0.05 eV on a centre and 1 point on a share nine times in ten, but another choice of orbitals often changes a share by 10 to 60% of itself, and typically moves a centre by 0.1 eV, or by 0.3 for an early metal's d and 0.7 for a metal's p."}, "notes": ["Our DFT code projects the states on free atoms' orbitals, made orthogonal by Löwdin's method, and our own script averages over energy, so counts and shares are approximate.", "A shell's centre is the mean energy of the middle 80% of its filled states, over all its element's atoms, and its marks are the means around their 10% and 90% points. Its count includes its share of the bonds, so a formally empty shell has one too.", "Energies are from the Fermi level, and states are counted down to −12 eV, or −17 for Y 4d and P 3p. A shell may have gaps between its marks, so its centre is a mean and needn't be a level. Weight in a distant band can pull a mark far out, and the centre too.", "Densities of states are of both spins, and are converged to about 5%, except beside narrow peaks and in dips. Those at the Fermi level are averaged over about 0.1 eV, so beside a steep edge they take in its tail.", "The rest of the states lies in shells that aren't named, such as most elements' outer s, or in no orbital, as between the atoms. Most metals' empty p shells aren't projected on, so their neighbours' counts and shares take in part of that weight.", "The empty d shell of Ca is projected on for the shares, and not for the counts.", "The d shells of Ca and Y are wide enough to take in part of the neighbours' states, so their weight in the filled states and at the Fermi level can be too high.", "These states are calculated without spin–orbit coupling, which would split Pt 5d."], "structure": {"cell": {"a": 4.081, "c": 8.098}, "sites": [["Ca", "1a", 0, 0, 0], ["Y", "1b", 0, 0, 0.5], ["Pt", "2d", "1/3", "2/3", 0.2605], ["P", "2d", "1/3", "2/3", 0.7453]], "relaxed_in": "r²SCAN", "starting_structure": "a guess, made by putting other elements into a structure that a learned potential had relaxed, and scaling its cell"}, "values": {"filled_shells": {"Y 4d": {"electrons_per_atom": 2.0, "centre_eV": -3.28, "lower_mark_eV": null, "upper_mark_eV": -0.6}, "Pt 5d": {"electrons_per_atom": 9.1, "centre_eV": -3.81, "lower_mark_eV": -5.9, "upper_mark_eV": -1.5}, "P 3p": {"electrons_per_atom": 4.0, "centre_eV": -3.86, "lower_mark_eV": -6.4, "upper_mark_eV": -0.7}}, "states_at_the_fermi_level_per_eV_per_atom": 0.17, "mean_states_per_eV_per_atom_in_ranges_from_the_fermi_level": {"−1.5 to 0 eV": 0.55, "−0.3 to 0 eV": 0.25, "0 to 0.3 eV": 0.17, "0 to 1.5 eV": 0.3}, "shares_at_the_fermi_level_percent": {"P 3p": 34, "Pt 5d": 29, "Y 4d": 16, "Ca 3d": 8, "the rest": 14}, "states_at_the_fermi_level_per_eV_per_atom_of_its_element": {"Ca 3d": 0.081, "Y 4d": 0.17, "Pt 5d": 0.15, "P 3p": 0.18}}, "ground_state": {"method": "r²SCAN", "program": "our DFT code", "energy_above_hull_meV_per_atom": 1, "magnetic_order": "none"}, "notes_on_the_results": {"notes": ["Part of Y 4d lies far down, among the s bands, which pull its lower mark down to −8.8 eV, so that isn't given as a value.", "Within 1.5 eV of the Fermi level the density of states, per eV and atom and averaged over about 0.1 eV, is highest (0.75) at −0.60 eV. It stays above half of that from −2.48 to −0.28 eV, which reaches beyond those 1.5 eV. Within 1.5 eV of the Fermi level it is lowest (0.17) at +0.15 eV."]}, "run_times": {"this_property": ["Our DFT code, r²SCAN single point with density of states, 2 runs (6 atoms, 500 k-points, 2,888-point k-mesh for the density of states): 8 to 9 s each on 16 vCPUs (AMD EPYC).", "Of these, the runs added for the analysis of the shells (methods run: r²SCAN) used 2.4 vCPU-minutes.", "Of these, the runs added for the analysis of the Fermi level (methods run: r²SCAN) used 2.1 vCPU-minutes.", "A calculation may also rest on runs that weren't added for it."]}}